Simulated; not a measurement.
{"material": "P-3m1 Ge₂Sb₂Te₅(0001) on I4₁/amd TiO₂(101)", "family": "junctions of semiconductors and insulators", "design": {"substrate": "TiO2 I4_1/amd", "film": "Ge2Sb2Te5", "fit": 1}, "method": "One abrupt interface between two stoichiometric slabs in vacuum, at 0 K, with the film strained to the substrate. Indices are on the axes of each space group's standard setting. Each crystal was relaxed beforehand in r²SCAN+rVV10 in VASP. The learned potential PET-MAD ranked its faces and endings, and with D3 chose the arrangement, and but for magnetic metals and some other magnets set the film's thinning and inner displacements and each slab's far face, which DFT holds as they are. r²SCAN+rVV10 in our DFT code (PAW, 480 eV, dipole correction) relaxed up to 6 Å on each side of the interface, and the same atoms of each slab alone, for up to three pairs of endings. The values are those of the pair with the highest work of separation less the cost of its two cuts, which is the potential's less what the bare slabs gain in DFT. Band edges are those of the unstrained bulk crystals in HSE06, plus any spin–orbit shift from r²SCAN in VASP, lined up by the atoms' potentials in each slab's middle, and followed to the interface along any field there.", "check_against_measurements": {"summary": "The valence offsets were compared with published measurements on 103 pairs, whatever face was measured, and the conduction offsets on 40, many of them derived from measured gaps. They were 0.91 and 0.93 eV off (root mean square). Half of the valence offsets were within 0.38 eV, but 19 missed by over 1 eV, and the worst by 3.9 eV. Sorted afterwards, those with a face that is said to be made neutral by a partly filled plane, or with a warning of a field, did no better than predicting no change, and those with a gap of over 6 eV were about 1.2 eV off. The work and the dipole are unchecked. About a fifth of the library was added after this comparison: most of its magnets, ordered alloys and semimetals, every crystal of over 24 atoms, and those with Pr, Nd or a noble gas.", "properties": {"valence offset": {"bar": "missed, with a mean error in a change of 0.92 eV, against a bar of 0.35 and 1.76 for predicting no change", "least_change_taken_as_resolved": "0.95 eV"}, "conduction offset": {"bar": "missed, with a mean error in a change of 0.70 eV, against a bar of 0.35 and 1.42 for predicting no change", "least_change_taken_as_resolved": "0.95 eV"}}}, "known_limit": "Our DFT code often warns that a k-mesh, which is shifted off Γ, lacks the crystal's symmetry. For 107 bulk crystals with that warning, the HSE06 gaps were within 0.1 eV of VASP's. Its effect on the slabs is untested.", "warnings": ["Spin–orbit coupling may close or invert Ge₂Sb₂Te₅'s gap, which these edges don't allow for, so they may be out by a few tenths of an eV.", "Ge₂Sb₂Te₅ is a small ordered cell, which stands for a crystal whose mixed atoms are usually disordered. Its gap and band edges may differ from a random one's by a few tenths of an eV.", "Nothing tests how far the two crystals would react in time, or whether this interface could be grown. Other faces, endings or oxygen contents can give very different values."], "caution": "Some of these results are doubtful; see the notes after them.", "substrate": {"formula": "TiO2", "space_group": "I4_1/amd", "lattice_lengths_A": [3.785, 3.785, 9.516], "face": "(101)", "cells_in_the_ending": 1, "outer_planes_before_relaxing": "O, TiO at 0.8 Å, TiO at 1.5 Å, O at 2.3 Å", "on_the_relaxed_bare_face": "each element's outermost atom lies at a depth of 0.0 Å for O and 0.8 Å for Ti", "hse06_gap_eV": 3.59, "r2scan_rvv10_gap_without_spin_orbit_coupling_eV": 2.48, "spin_orbit_coupling_included": false, "bare_ionisation_energy_eV": 8.53, "bare_electron_affinity_eV": 4.94}, "film": {"formula": "Ge2Sb2Te5", "space_group": "P-3m1", "lattice_lengths_A": [4.243, 4.243, 17.33], "face": "(0001)", "cells_in_the_ending": 1, "outer_planes_before_relaxing": "Te, Sb at 1.7 Å", "on_the_relaxed_bare_face": "each element's outermost atom lies at a depth of 0.0 Å for Te, 1.7 Å for Sb and 5.4 Å for Ge", "note": "The lattice lengths are the unstrained crystal's, and the bare levels the strained film's.", "hse06_gap_eV": 0.33, "r2scan_rvv10_gap_without_spin_orbit_coupling_eV": 0.37, "spin_orbit_coupling_included": true, "bare_ionisation_energy_eV": 4.65, "bare_electron_affinity_eV": 4.32}, "fit": "5 cells of Ge₂Sb₂Te₅(0001) on 4 of TiO₂(101), with [1-100] along [010], in 77.5 Å² and 234 atoms; the film is strained by +3.0% and −3.5% in the plane and +0.5% along its normal", "values": {"valence_offset_eV": 3.27, "conduction_offset_eV": 0.01, "work_of_separation_J_per_m2": 0.28, "shortest_distance_across_A": 3.06, "interface_dipole_eV": -0.61, "alignment": "between types I and II, as the two conduction edges are nearly level"}, "standard_errors": {"valence_offset_eV": 0.2, "conduction_offset_eV": 0.2, "interface_dipole_eV": 0.2}, "definitions": {"valence_offset_eV": "The film's valence edge less the substrate's.", "conduction_offset_eV": "The film's conduction edge less the substrate's.", "work_of_separation_J_per_m2": "The energy to part the interface into two relaxed slabs, with the film still strained.", "shortest_distance_across_A": "The shortest distance between an atom of the substrate and one of the film.", "interface_dipole_eV": "How far joining raises the film's levels against the substrate's, from where a common vacuum level puts them.", "standard_errors": "Rough allowances for tied endings, a field in a slab, charge in r²SCAN's bands or a semimetal's gap on the k-mesh. They aren't statistical, and leave out the method's own error."}, "search": ["the learned potential PET-MAD, with D3's dispersion, relaxed 32 placings, and has a work of separation of 0.29 J/m² for this one", "TiO₂ ends, before relaxing and in one cell of its face, in O, TiO at 0.8 Å, TiO at 1.5 Å, O at 2.3 Å", "Ge₂Sb₂Te₅ ends, before relaxing and in one cell of its face, in Te, Sb at 1.7 Å"], "other_endings": [], "bonding": "shortest distance across 3.06 Å (Te–O, the film's atom first); contacts within 1.17 times their covalent radii and 0.7 Å of both atoms' shortest: none", "structure": {"cell_A": [[7.571, 0.0, 0.0], [-3.785, 10.242, 0.0], [0.0, 0.0, 69.12]], "symbols": "O Ti O O Ti O O Ti O O Ti O O Ti O O Ti O O Ti O O Ti O O Ti O O Ti O O Ti O O Ti O O Ti O O Ti O O Ti O O Ti O O Ti O O Ti O O Ti O O Ti O O Ti O O Ti O O Ti O O Ti O O Ti O O Ti O O Ti O O Ti O O Ti O O Ti O O Ti O O Ti O O Ti O O Ti O O Ti O O Ti O O Ti O O Ti O O Ti O O Ti O O Ti O O Ti O O Ti O O Ti O O Ti O O Ti O O Ti O O Ti O Te Sb Te Ge Te Ge Te Sb Te Te Sb Te Ge Te Ge Te Sb Te Te Sb Te Ge Te Ge Te Sb Te Te Sb Te Ge Te Ge Te Sb Te Te Sb Te Ge Te Ge Te Sb Te Te Sb Te Ge Te Ge Te Sb Te Te Sb Te Ge Te Ge Te Sb Te Te Sb Te Ge Te Ge Te Sb Te Te Sb Te Ge Te Ge Te Sb Te Te Sb Te Ge Te Ge Te Sb Te", "substrate_atoms": 144, "positions_from_the_learned_potential_A": [[-0.0, 0.95, 7.4], [-0.0, 2.56, 8.25], [1.89, 3.06, 8.03], [-0.0, 4.52, 8.8], [1.88, 4.89, 8.82], [-0.0, 1.63, 9.76], [1.89, 4.5, 10.86], [0.0, 1.14, 11.66], [1.89, 1.54, 11.78], [-0.0, 3.02, 12.34], [1.89, 3.39, 12.49], [-0.0, 0.11, 13.22], [1.89, 3.05, 14.39], [1.89, 4.9, 15.12], [1.89, 0.14, 15.27], [-0.0, 1.62, 15.86], [1.89, 1.99, 16.0], [1.89, 3.83, 16.74], [1.89, 1.65, 17.91], [1.89, 3.5, 18.64], [0.0, 3.86, 18.79], [-0.0, 0.22, 19.37], [1.89, 0.59, 19.52], [1.89, 2.43, 20.25], [1.89, 0.25, 21.43], [1.89, 2.1, 22.16], [-0.0, 2.45, 22.3], [1.89, 3.94, 22.85], [-0.0, 4.34, 22.97], [1.89, 0.97, 23.79], [0.03, 3.85, 24.88], [1.89, 0.58, 25.79], [0.0, 0.97, 25.83], [1.89, 2.41, 26.64], [0.0, 2.92, 26.39], [-0.01, 4.53, 27.25], [-1.9, 6.07, 7.4], [-1.9, 7.68, 8.25], [-0.0, 8.18, 8.03], [-1.9, 9.64, 8.8], [-0.01, 10.01, 8.82], [-1.89, 6.75, 9.76], [-0.0, 9.62, 10.86], [-1.89, 6.26, 11.66], [0.0, 6.66, 11.78], [-1.89, 8.14, 12.34], [0.0, 8.51, 12.49], [-1.89, 5.23, 13.22], [0.0, 8.17, 14.39], [0.0, 10.02, 15.12], [0.0, 5.26, 15.27], [-1.89, 6.74, 15.86], [0.0, 7.11, 16.0], [0.0, 8.95, 16.74], [0.0, 6.77, 17.91], [0.0, 8.62, 18.64], [-1.89, 8.99, 18.79], [-1.89, 5.34, 19.37], [0.0, 5.71, 19.52], [0.0, 7.55, 20.25], [0.0, 5.38, 21.43], [0.0, 7.22, 22.16], [-1.89, 7.56, 22.29], [0.0, 9.06, 22.86], [-1.89, 9.46, 22.97], [0.0, 6.09, 23.8], [-1.89, 8.96, 24.87], [0.01, 5.71, 25.81], [-1.89, 6.08, 25.85], [0.01, 7.54, 26.61], [-1.89, 8.03, 26.39], [-1.9, 9.64, 27.24], [3.78, 0.95, 7.4], [3.78, 2.56, 8.25], [5.68, 3.06, 8.03], [3.78, 4.52, 8.8], [5.67, 4.89, 8.82], [3.78, 1.63, 9.76], [5.68, 4.5, 10.86], [3.79, 1.14, 11.66], [5.68, 1.54, 11.78], [3.79, 3.02, 12.34], [5.68, 3.39, 12.49], [3.79, 0.11, 13.22], [5.68, 3.05, 14.39], [5.68, 4.9, 15.12], [5.68, 0.14, 15.27], [3.79, 1.62, 15.86], [5.68, 1.99, 16.0], [5.68, 3.83, 16.74], [5.68, 1.65, 17.91], [5.68, 3.5, 18.64], [3.79, 3.86, 18.79], [3.79, 0.22, 19.37], [5.68, 0.59, 19.52], [5.68, 2.43, 20.25], [5.68, 0.25, 21.43], [5.68, 2.1, 22.16], [3.78, 2.45, 22.29], [5.68, 3.93, 22.88], [3.78, 4.34, 22.97], [5.67, 0.97, 23.79], [3.75, 3.85, 24.87], [5.68, 0.6, 25.77], [3.78, 0.96, 25.84], [5.68, 2.42, 26.57], [3.78, 2.91, 26.38], [3.83, 4.52, 27.25], [1.89, 6.07, 7.4], [1.89, 7.68, 8.25], [3.78, 8.18, 8.03], [1.89, 9.64, 8.8], [3.78, 10.01, 8.82], [1.89, 6.75, 9.76], [3.78, 9.62, 10.86], [1.9, 6.26, 11.66], [3.79, 6.66, 11.78], [1.89, 8.14, 12.34], [3.79, 8.51, 12.49], [1.89, 5.23, 13.22], [3.79, 8.17, 14.39], [3.79, 10.02, 15.12], [3.79, 5.26, 15.27], [1.89, 6.74, 15.86], [3.79, 7.11, 16.0], [3.79, 8.95, 16.74], [3.79, 6.77, 17.91], [3.79, 8.62, 18.64], [1.89, 8.99, 18.79], [1.89, 5.34, 19.37], [3.79, 5.71, 19.52], [3.79, 7.55, 20.25], [3.79, 5.38, 21.43], [3.79, 7.22, 22.16], [1.89, 7.57, 22.29], [3.79, 9.06, 22.86], [1.89, 9.45, 22.96], [3.79, 6.09, 23.79], [1.9, 8.96, 24.86], [3.8, 5.7, 25.81], [1.9, 6.07, 25.87], [3.79, 7.53, 26.61], [1.9, 8.04, 26.38], [1.89, 9.67, 27.21], [5.15, 0.49, 61.72], [0.08, 8.69, 60.01], [2.51, 8.68, 57.99], [4.99, 0.49, 56.33], [-0.09, 8.68, 54.6], [2.46, 8.68, 52.87], [4.94, 0.49, 51.21], [-0.11, 8.69, 49.17], [2.37, 8.68, 47.46], [5.04, 0.49, 44.31], [-0.02, 8.68, 42.61], [2.46, 8.68, 40.57], [4.99, 0.49, 38.91], [-0.09, 8.68, 37.18], [2.46, 8.68, 35.45], [4.89, 0.49, 33.79], [-0.23, 8.67, 31.75], [2.26, 8.63, 30.11], [5.15, 4.58, 61.72], [3.87, 2.54, 60.01], [6.3, 2.54, 57.99], [4.99, 4.59, 56.33], [3.7, 2.54, 54.6], [6.25, 2.54, 52.87], [4.94, 4.58, 51.21], [3.67, 2.54, 49.17], [6.16, 2.54, 47.46], [5.04, 4.58, 44.31], [3.76, 2.54, 42.61], [6.25, 2.54, 40.57], [4.99, 4.59, 38.91], [3.7, 2.54, 37.18], [6.25, 2.54, 35.45], [4.9, 4.59, 33.85], [3.56, 2.55, 31.77], [6.04, 2.53, 30.07], [1.37, 2.54, 61.72], [0.08, 0.49, 60.01], [2.51, 0.49, 57.99], [1.21, 2.54, 56.33], [-0.09, 0.49, 54.6], [2.46, 0.49, 52.87], [1.15, 2.54, 51.21], [-0.11, 0.49, 49.17], [2.37, 0.49, 47.46], [1.25, 2.53, 44.31], [-0.02, 0.49, 42.61], [2.46, 0.49, 40.57], [1.21, 2.54, 38.91], [-0.09, 0.49, 37.18], [2.46, 0.49, 35.45], [1.09, 2.55, 33.77], [7.38, 0.5, 31.78], [2.29, 0.54, 30.09], [-2.42, 8.68, 61.72], [3.87, 6.64, 60.01], [-1.27, 6.63, 57.99], [-2.58, 8.68, 56.33], [3.7, 6.63, 54.6], [-1.32, 6.64, 52.87], [-2.63, 8.68, 51.21], [3.67, 6.64, 49.17], [-1.41, 6.63, 47.46], [-2.53, 8.68, 44.31], [3.76, 6.63, 42.61], [-1.32, 6.63, 40.57], [-2.58, 8.68, 38.91], [3.7, 6.63, 37.18], [-1.32, 6.64, 35.45], [-2.69, 8.67, 33.8], [3.56, 6.62, 31.75], [-1.57, 6.64, 30.02], [1.37, 6.63, 61.72], [0.08, 4.59, 60.01], [2.51, 4.59, 57.99], [1.21, 6.64, 56.33], [-0.09, 4.58, 54.6], [2.46, 4.59, 52.87], [1.15, 6.63, 51.21], [-0.11, 4.59, 49.17], [2.37, 4.58, 47.46], [1.25, 6.63, 44.31], [-0.02, 4.59, 42.61], [2.46, 4.58, 40.57], [1.21, 6.64, 38.91], [-0.09, 4.58, 37.18], [2.46, 4.59, 35.45], [1.1, 6.63, 33.81], [-0.21, 4.59, 31.73], [2.21, 4.58, 30.05]], "relaxed_positions_A": [[-0.0, 0.95, 7.4], [-0.0, 2.56, 8.25], [1.89, 3.06, 8.03], [-0.0, 4.52, 8.8], [1.88, 4.89, 8.82], [-0.0, 1.63, 9.76], [1.89, 4.5, 10.86], [0.0, 1.14, 11.66], [1.89, 1.54, 11.78], [0.0, 3.02, 12.34], [1.89, 3.39, 12.49], [0.0, 0.11, 13.22], [1.89, 3.05, 14.39], [1.89, 4.9, 15.12], [1.89, 0.14, 15.27], [0.0, 1.62, 15.86], [1.89, 1.99, 16.0], [1.89, 3.83, 16.74], [1.89, 1.65, 17.91], [1.89, 3.5, 18.64], [0.0, 3.86, 18.79], [0.0, 0.22, 19.37], [1.89, 0.59, 19.52], [1.89, 2.43, 20.25], [1.89, 0.25, 21.43], [1.89, 2.1, 22.16], [-0.0, 2.45, 22.29], [1.89, 3.94, 22.86], [0.0, 4.35, 22.99], [1.89, 0.98, 23.79], [0.03, 3.86, 24.9], [1.88, 0.61, 25.8], [-0.0, 0.99, 25.84], [1.89, 2.43, 26.64], [-0.0, 2.95, 26.42], [-0.01, 4.56, 27.26], [-1.9, 6.07, 7.4], [-1.9, 7.68, 8.25], [-0.0, 8.18, 8.03], [-1.9, 9.64, 8.8], [-0.01, 10.01, 8.82], [-1.89, 6.75, 9.76], [-0.0, 9.62, 10.86], [-1.89, 6.26, 11.66], [0.0, 6.66, 11.78], [-1.89, 8.14, 12.34], [0.0, 8.51, 12.49], [-1.89, 5.23, 13.22], [0.0, 8.17, 14.39], [0.0, 10.02, 15.12], [0.0, 5.26, 15.27], [-1.89, 6.74, 15.86], [0.0, 7.11, 16.0], [0.0, 8.95, 16.74], [0.0, 6.77, 17.91], [0.0, 8.62, 18.64], [-1.89, 8.99, 18.79], [-1.89, 5.34, 19.37], [0.0, 5.71, 19.52], [0.0, 7.55, 20.25], [0.0, 5.38, 21.43], [0.0, 7.22, 22.16], [-1.89, 7.57, 22.29], [-0.0, 9.06, 22.87], [-1.89, 9.46, 22.99], [0.01, 6.1, 23.79], [-1.89, 8.98, 24.89], [0.01, 5.73, 25.81], [-1.89, 6.11, 25.84], [0.01, 7.56, 26.61], [-1.89, 8.06, 26.42], [-1.91, 9.67, 27.25], [3.78, 0.95, 7.4], [3.78, 2.56, 8.25], [5.68, 3.06, 8.03], [3.78, 4.52, 8.8], [5.67, 4.89, 8.82], [3.78, 1.63, 9.76], [5.68, 4.5, 10.86], [3.79, 1.14, 11.66], [5.68, 1.54, 11.78], [3.79, 3.02, 12.34], [5.68, 3.39, 12.49], [3.79, 0.11, 13.22], [5.68, 3.05, 14.39], [5.68, 4.9, 15.12], [5.68, 0.14, 15.27], [3.79, 1.62, 15.86], [5.68, 1.99, 16.0], [5.68, 3.83, 16.74], [5.68, 1.65, 17.91], [5.68, 3.5, 18.64], [3.79, 3.86, 18.79], [3.79, 0.22, 19.37], [5.68, 0.59, 19.52], [5.68, 2.43, 20.25], [5.68, 0.25, 21.43], [5.68, 2.1, 22.16], [3.78, 2.45, 22.29], [5.68, 3.93, 22.89], [3.78, 4.35, 22.99], [5.67, 0.98, 23.78], [3.74, 3.86, 24.89], [5.67, 0.63, 25.78], [3.77, 0.99, 25.84], [5.67, 2.45, 26.56], [3.77, 2.94, 26.4], [3.82, 4.55, 27.25], [1.89, 6.07, 7.4], [1.89, 7.68, 8.25], [3.78, 8.18, 8.03], [1.89, 9.64, 8.8], [3.78, 10.01, 8.82], [1.89, 6.75, 9.76], [3.78, 9.62, 10.86], [1.9, 6.26, 11.66], [3.79, 6.66, 11.78], [1.89, 8.14, 12.34], [3.79, 8.51, 12.49], [1.89, 5.23, 13.22], [3.79, 8.17, 14.39], [3.79, 10.02, 15.12], [3.79, 5.26, 15.27], [1.89, 6.74, 15.86], [3.79, 7.11, 16.0], [3.79, 8.95, 16.74], [3.79, 6.77, 17.91], [3.79, 8.62, 18.64], [1.89, 8.99, 18.79], [1.89, 5.34, 19.37], [3.79, 5.71, 19.52], [3.79, 7.55, 20.25], [3.79, 5.38, 21.43], [3.79, 7.22, 22.16], [1.89, 7.57, 22.28], [3.79, 9.06, 22.87], [1.89, 9.46, 22.98], [3.79, 6.1, 23.79], [1.9, 8.97, 24.88], [3.79, 5.74, 25.81], [1.9, 6.11, 25.86], [3.79, 7.55, 26.61], [1.9, 8.08, 26.42], [1.87, 9.71, 27.22], [5.15, 0.48, 61.72], [0.08, 8.68, 60.02], [2.51, 8.67, 57.99], [4.99, 0.48, 56.33], [-0.09, 8.67, 54.6], [2.46, 8.68, 52.87], [4.94, 0.48, 51.21], [-0.11, 8.68, 49.17], [2.37, 8.67, 47.46], [5.04, 0.48, 44.32], [-0.02, 8.67, 42.61], [2.46, 8.67, 40.57], [4.99, 0.48, 38.91], [-0.09, 8.67, 37.18], [2.46, 8.68, 35.45], [4.89, 0.48, 33.76], [-0.22, 8.66, 31.73], [2.27, 8.62, 30.08], [5.15, 4.58, 61.72], [3.87, 2.53, 60.02], [6.3, 2.53, 57.99], [4.99, 4.58, 56.33], [3.69, 2.53, 54.6], [6.25, 2.53, 52.87], [4.94, 4.58, 51.21], [3.67, 2.53, 49.17], [6.16, 2.53, 47.46], [5.04, 4.58, 44.32], [3.76, 2.53, 42.61], [6.25, 2.53, 40.57], [4.99, 4.58, 38.91], [3.69, 2.53, 37.18], [6.25, 2.53, 35.45], [4.91, 4.58, 33.84], [3.56, 2.54, 31.77], [6.08, 2.52, 30.04], [1.37, 2.53, 61.72], [0.08, 0.48, 60.02], [2.51, 0.48, 57.99], [1.2, 2.53, 56.33], [-0.09, 0.48, 54.6], [2.46, 0.48, 52.87], [1.15, 2.53, 51.21], [-0.11, 0.49, 49.17], [2.37, 0.48, 47.46], [1.25, 2.53, 44.32], [-0.02, 0.48, 42.61], [2.46, 0.48, 40.57], [1.2, 2.53, 38.91], [-0.09, 0.48, 37.18], [2.46, 0.48, 35.45], [1.1, 2.54, 33.74], [7.38, 0.5, 31.77], [2.31, 0.53, 30.07], [-2.42, 8.67, 61.72], [3.87, 6.63, 60.02], [-1.27, 6.63, 57.99], [-2.58, 8.68, 56.33], [3.69, 6.62, 54.6], [-1.32, 6.63, 52.87], [-2.63, 8.67, 51.21], [3.67, 6.63, 49.17], [-1.41, 6.63, 47.46], [-2.53, 8.67, 44.32], [3.76, 6.63, 42.61], [-1.32, 6.62, 40.57], [-2.58, 8.68, 38.91], [3.69, 6.62, 37.18], [-1.32, 6.63, 35.45], [-2.68, 8.67, 33.78], [3.56, 6.62, 31.75], [-1.57, 6.65, 29.98], [1.37, 6.62, 61.72], [0.08, 4.58, 60.02], [2.51, 4.58, 57.99], [1.2, 6.63, 56.33], [-0.09, 4.58, 54.6], [2.46, 4.58, 52.87], [1.15, 6.63, 51.21], [-0.11, 4.58, 49.17], [2.37, 4.58, 47.46], [1.25, 6.62, 44.32], [-0.02, 4.58, 42.61], [2.46, 4.58, 40.57], [1.2, 6.63, 38.91], [-0.09, 4.58, 37.18], [2.46, 4.58, 35.45], [1.11, 6.63, 33.79], [-0.2, 4.59, 31.71], [2.22, 4.59, 30.03]], "largest_force_eV_per_A": 0.012}, "notes_on_the_results": {"warnings": ["The slab of TiO₂ carries a field, by which its levels are put 0.15 eV lower at the interface than in its middle. The values are less sure for that.", "In r²SCAN's narrower gaps the two crystals' bands overlap, so charge that passes between them may make the offsets too small."]}, "run_times": ["structure search with the learned potential PET-MAD and D3 (234 atoms): 573 s on 16 vCPUs (AMD EPYC).", "r²SCAN+rVV10 potentials and edges of a bulk crystal in our DFT code, 2 runs (6 to 9 atoms): 7 to 9 s each on 16 vCPUs (AMD EPYC, Intel Xeon).", "HSE06 band edges of a bulk crystal in our DFT code, 2 runs (6 to 9 atoms): 8 to 17 s each on 16 vCPUs (AMD EPYC).", "r²SCAN+rVV10 relaxation of a slab in our DFT code, 3 runs (90 to 234 atoms): 35 to 1,596 s each on 16 vCPUs (AMD EPYC).", "r²SCAN+rVV10 single point of a slab in our DFT code, 3 runs (90 to 234 atoms): 53 to 524 s each on 16 vCPUs (AMD EPYC)."]}